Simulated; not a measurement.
{"material": "P6₃/mmc Tb(10-10) on Pbca HfO₂(010)", "family": "metals on semiconductors and insulators", "design": {"substrate": "HfO2 Pbca", "film": "Tb", "fit": 1}, "method": "One abrupt interface between two stoichiometric slabs in vacuum, at 0 K, with the film strained to the substrate. Indices are on the axes of each space group's standard setting. Each crystal was relaxed beforehand in r²SCAN+rVV10 in VASP. The learned potential PET-MAD ranked its faces and endings, and with D3 chose the arrangement, and but for magnetic metals and some other magnets set the film's thinning and inner displacements and each slab's far face, which DFT holds as they are. r²SCAN+rVV10 in our DFT code (PAW, 480 eV, dipole correction) relaxed up to 6 Å on each side of the interface, and the same atoms of each slab alone, for up to three pairs of endings. The values are those of the pair with the highest work of separation less the cost of its two cuts, which is the potential's less what the bare slabs gain in DFT. Band edges are those of the unstrained bulk crystals in HSE06, plus any spin–orbit shift from r²SCAN in VASP, lined up by the atoms' potentials in each slab's middle, and followed to the interface along any field there.", "check_against_measurements": {"summary": "The barriers were compared with published measurements on 249 pairs, whatever face was measured and with a pair's two barriers related by its measured gap, and were 0.45 eV off for electrons and 0.53 for holes (root mean square), with the largest misses on wide gaps. Their differences between two substrates under one metal beat predicting none, though for electrons only narrowly without the gaps of over 5 eV, but those between two metals on one substrate didn't: they were 0.44 eV off against 0.38, though 70% of those measured at 0.2 eV or more had the right sign. The works were compared with those of 62 pairs, mostly from liquid drops on ceramics or glass and then raised by 28% (the median by which the solid metals' calculated surface energies exceed their liquids' measured surface tensions), and were 0.76 J/m² too high on average, most of all on nitrides, SiC and diamond, and their differences were worse than predicting none (1.04 against 0.54 J/m²). The dipole is unchecked. Where two metals' barriers were calculated to differ by 0.65 eV or more, the measured difference was typically a third of that, so a ranking of metals is the calculation's, and may not hold in real contacts. The 25 electron barriers that were calculated at 0.6 eV or less, with 1.5 eV or more for holes, were 0.5 eV too low on average. About a fifth of the library was added after this comparison: most of its magnets, ordered alloys and semimetals, every crystal of over 24 atoms, and those with Pr, Nd or a noble gas. Eleven electron barriers with those metals, seven of them Cr's, were then 0.77 eV off, or 0.43 without Cr on BN, which was 2.2 eV too low. Three more were stopped unfinished.", "properties": {"electron barrier": {"bar": "missed, with an error in a change of substrate of 0.63 eV, against a bar of 0.40 and 1.31 for predicting no change", "least_change_taken_as_resolved": "0.65 eV"}, "hole barrier": {"bar": "missed, with an error in a change of substrate of 0.80 eV, against a bar of 0.40 and 1.71 for predicting no change", "least_change_taken_as_resolved": "0.8 eV"}}, "failed": {"a barrier's change between two metals on one substrate": "an error of 0.44 eV, against a bar of 0.40 and 0.38 for predicting no change", "work of separation": "an error in a change of 1.04 J/m², against a bar of 0.45 and 0.54 for predicting no change"}}, "known_limit": "Against measurements of liquid metals on crystals with a gap, this method's works of separation did worse than predicting no change. They are those of ideal, clean faces, and can be many times the measured ones, above all on diamond, SiC and nitrides. Where our DFT code holds a lanthanide's 4f shell in the core, it uses pslibrary's PAW files with an added f projector. That projector was set by agreement with VASP, so a repeat in VASP isn't wholly independent.", "warnings": ["The 4f electrons of Tb are held in the core, as for a trivalent atom, by pslibrary's PAW files with an added f projector that was set by agreement with VASP.", "Nothing tests how far the two crystals would react in time, or whether this interface could be grown. Other faces, endings or oxygen contents can give very different values."], "caution": "Some of these results are doubtful; see the notes after them.", "substrate": {"formula": "HfO2", "space_group": "Pbca", "lattice_lengths_A": [5.037, 9.968, 5.214], "face": "(010)", "cells_in_the_ending": 1, "outer_planes_before_relaxing": "O₂, Hf₂ at 0.9 Å, O₂ at 1.8 Å, O₂ at 2.3 Å", "on_the_relaxed_bare_face": "each element's outermost atom lies at a depth of 0.0 Å for O and 1.0 Å for Hf", "hse06_gap_eV": 6.01, "r2scan_rvv10_gap_without_spin_orbit_coupling_eV": 4.88, "spin_orbit_coupling_included": true, "bare_ionisation_energy_eV": 8.65, "bare_electron_affinity_eV": 2.64}, "film": {"formula": "Tb", "space_group": "P6_3/mmc", "lattice_lengths_A": [3.636, 3.636, 5.632], "face": "(10-10)", "cells_in_the_ending": 1, "outer_planes_before_relaxing": "Tb, Tb at 1.0 Å", "note": "The lattice lengths are the unstrained crystal's, and the bare levels the strained film's.", "bare_work_function_eV": 3.45}, "fit": "4 cells of Tb(10-10) on 3 of HfO₂(010), with [1-210] along [10-1], in 78.8 Å² and 176 atoms; the film is strained by +0.4% and −4.2% in the plane and +1.1% along its normal", "values": {"electron_barrier_eV": 0.85, "hole_barrier_eV": 5.16, "work_of_separation_J_per_m2": 2.37, "shortest_distance_across_A": 2.18, "interface_dipole_eV": -0.04}, "standard_errors": {}, "definitions": {"electron_barrier_eV": "The substrate's conduction edge less the Fermi level.", "hole_barrier_eV": "The Fermi level less the substrate's valence edge.", "work_of_separation_J_per_m2": "The energy to part the interface into two relaxed slabs, with the film still strained.", "shortest_distance_across_A": "The shortest distance between an atom of the substrate and one of the film.", "interface_dipole_eV": "How far joining raises the film's levels against the substrate's, from where a common vacuum level puts them."}, "search": ["the learned potential PET-MAD, with D3's dispersion, relaxed 32 placings, and has a work of separation of 2.60 J/m² for this one", "HfO₂ ends, before relaxing and in one cell of its face, in O₂, Hf₂ at 0.9 Å, O₂ at 1.8 Å, O₂ at 2.3 Å", "Tb ends, before relaxing and in one cell of its face, in Tb, Tb at 1.0 Å", "the potential has no spin, and was given Y in place of Tb"], "other_endings": [], "bonding": "shortest distance across 2.18 Å (Tb–O, the film's atom first); contacts within 1.17 times their covalent radii and 0.7 Å of both atoms' shortest: Tb–O 20.3 per nm² at 2.18–2.95 Å", "structure": {"cell_A": [[5.037, 5.214, 0.0], [-10.074, 5.214, 0.0], [0.0, 0.0, 44.8]], "symbols": "O O Hf Hf O O O O Hf Hf O O O O Hf Hf O O O O Hf Hf O O O O Hf Hf O O O O Hf Hf O O O O Hf Hf O O O O Hf Hf O O O O Hf Hf O O O O Hf Hf O O O O Hf Hf O O O O Hf Hf O O O O Hf Hf O O O O Hf Hf O O O O Hf Hf O O O O Hf Hf O O O O Hf Hf O O O O Hf Hf O O O O Hf Hf O O O O Hf Hf O O O O Hf Hf O O O O Hf Hf O O O O Hf Hf O O O O Hf Hf O O Tb Tb Tb Tb Tb Tb Tb Tb Tb Tb Tb Tb Tb Tb Tb Tb Tb Tb Tb Tb Tb Tb Tb Tb Tb Tb Tb Tb Tb Tb Tb Tb", "substrate_atoms": 144, "positions_from_the_learned_potential_A": [[-5.5, 4.41, 6.79], [-2.98, 8.63, 6.79], [-1.35, 8.16, 7.8], [-8.9, 4.88, 7.8], [-2.55, 6.41, 8.61], [-5.07, 6.62, 8.61], [-7.52, 3.92, 9.22], [-5.0, 3.9, 9.22], [-3.77, 7.59, 10.06], [-1.25, 5.45, 10.06], [-4.4, 5.87, 11.0], [-1.88, 7.16, 11.0], [-6.9, 4.57, 11.81], [-4.38, 8.46, 11.81], [-1.23, 8.0, 12.76], [-8.79, 5.03, 12.76], [-0.01, 6.46, 13.67], [-2.53, 6.58, 13.67], [-5.02, 9.19, 14.14], [-2.51, 9.06, 14.14], [-3.81, 7.64, 15.05], [-1.29, 5.4, 15.05], [-3.18, 5.86, 15.99], [-0.66, 7.18, 15.99], [-5.7, 4.57, 16.81], [-3.18, 8.47, 16.81], [-1.29, 8.0, 17.74], [-8.84, 5.03, 17.74], [-2.51, 6.46, 18.65], [-5.02, 6.58, 18.65], [-7.57, 3.97, 19.12], [-5.05, 3.85, 19.12], [-3.75, 7.64, 20.04], [-1.23, 5.4, 20.04], [-4.46, 5.92, 21.08], [-1.92, 7.13, 21.04], [-6.92, 4.54, 21.8], [-4.39, 8.46, 21.83], [-1.23, 8.0, 22.72], [-8.73, 5.02, 22.7], [0.03, 6.56, 23.67], [-2.49, 6.52, 23.74], [-4.94, 9.21, 24.15], [-2.44, 9.03, 24.23], [-3.73, 7.68, 25.18], [-1.16, 5.39, 25.0], [-2.44, 6.49, 26.31], [0.45, 6.14, 26.18], [-5.5, 9.62, 6.79], [2.06, 3.42, 6.79], [-6.38, 8.16, 7.8], [1.17, 4.88, 7.8], [-7.59, 6.41, 8.61], [-0.03, 1.41, 8.61], [2.56, 3.92, 9.22], [-5.0, 9.11, 9.22], [1.27, 2.38, 10.06], [-6.28, 5.45, 10.06], [0.63, 0.66, 11.0], [-6.92, 7.16, 11.0], [3.17, 4.57, 11.81], [0.65, 3.25, 11.81], [-6.27, 8.0, 12.76], [1.29, 5.03, 12.76], [-5.05, 6.46, 13.67], [-7.57, 6.58, 13.67], [0.01, 3.97, 14.14], [2.53, 3.85, 14.14], [1.23, 2.42, 15.05], [-6.33, 5.4, 15.05], [-8.22, 5.86, 15.99], [-5.7, 7.18, 15.99], [4.37, 4.57, 16.81], [1.86, 3.25, 16.81], [-6.33, 8.0, 17.74], [1.23, 5.03, 17.74], [-7.54, 6.46, 18.65], [0.01, 1.36, 18.65], [2.51, 3.97, 19.12], [-5.05, 9.06, 19.12], [1.29, 2.42, 20.04], [-6.27, 5.4, 20.04], [0.63, 0.66, 21.02], [-6.95, 7.14, 21.06], [3.17, 4.54, 21.86], [0.62, 3.29, 21.79], [-6.22, 7.96, 22.75], [1.33, 5.04, 22.71], [-5.0, 6.55, 23.91], [-7.49, 6.46, 23.74], [0.09, 3.98, 24.12], [2.62, 3.8, 24.23], [1.26, 2.38, 24.95], [-6.24, 5.33, 25.18], [-7.72, 6.3, 26.32], [-5.08, 6.47, 26.61], [-0.46, 4.41, 6.79], [-2.98, 3.42, 6.79], [-1.35, 2.94, 7.8], [-3.86, 4.88, 7.8], [2.49, 6.41, 8.61], [-0.03, 6.62, 8.61], [-2.48, 3.92, 9.22], [0.04, 3.9, 9.22], [-3.77, 2.38, 10.06], [3.79, 5.45, 10.06], [0.63, 5.87, 11.0], [-1.88, 1.95, 11.0], [-1.86, 4.57, 11.81], [-4.38, 3.25, 11.81], [-1.23, 2.79, 12.76], [-3.75, 5.03, 12.76], [-0.01, 1.24, 13.67], [-2.53, 1.36, 13.67], [-5.02, 3.97, 14.14], [-2.51, 3.85, 14.14], [-3.81, 2.42, 15.05], [3.75, 5.4, 15.05], [1.86, 5.86, 15.99], [-0.66, 1.96, 15.99], [-0.66, 4.57, 16.81], [-3.18, 3.25, 16.81], [-1.29, 2.79, 17.74], [-3.81, 5.03, 17.74], [2.53, 6.46, 18.65], [0.01, 6.58, 18.65], [-2.53, 3.97, 19.12], [-0.01, 3.85, 19.12], [-3.75, 2.42, 20.04], [3.81, 5.4, 20.04], [0.62, 5.89, 21.04], [-1.93, 1.9, 21.08], [-1.89, 4.55, 21.8], [-4.39, 3.28, 21.79], [-1.22, 2.81, 22.71], [-3.72, 5.07, 22.73], [0.04, 1.3, 23.6], [-2.51, 1.31, 23.87], [-4.97, 4.01, 24.09], [-2.43, 3.86, 24.16], [-3.84, 2.54, 25.0], [3.86, 5.4, 24.93], [3.43, 4.99, 26.86], [-0.32, 1.79, 26.12], [1.15, 5.12, 38.01], [-4.52, 3.16, 36.87], [-0.11, 3.82, 34.89], [-0.74, 7.08, 33.8], [1.14, 5.12, 31.56], [-4.47, 3.2, 30.65], [-0.23, 3.57, 28.12], [-0.8, 7.32, 27.64], [-5.15, 6.42, 38.01], [4.3, 4.46, 36.87], [-6.4, 5.12, 34.89], [3.04, 3.17, 33.8], [-5.14, 6.43, 31.68], [4.3, 4.46, 30.68], [-6.36, 5.13, 28.64], [-6.78, 8.14, 27.42], [-1.37, 2.51, 38.01], [-2.0, 5.77, 36.87], [2.41, 6.43, 34.89], [-3.26, 4.47, 33.8], [-1.38, 2.49, 31.53], [-1.93, 5.73, 30.56], [2.28, 6.33, 28.27], [-3.37, 4.72, 27.54], [-2.63, 9.03, 38.01], [1.78, 1.86, 36.87], [-3.89, 7.73, 34.89], [0.52, 0.56, 33.8], [-2.61, 9.03, 31.69], [1.73, 1.9, 30.52], [-3.88, 7.71, 28.68], [-9.44, 5.54, 27.57]], "relaxed_positions_A": [[-5.5, 4.41, 6.79], [-2.98, 8.63, 6.79], [-1.35, 8.16, 7.8], [-8.9, 4.88, 7.8], [-2.55, 6.41, 8.61], [-5.07, 6.62, 8.61], [-7.52, 3.92, 9.22], [-5.0, 3.9, 9.22], [-3.77, 7.59, 10.06], [-1.25, 5.45, 10.06], [-4.4, 5.87, 11.0], [-1.88, 7.16, 11.0], [-6.9, 4.57, 11.81], [-4.38, 8.46, 11.81], [-1.23, 8.0, 12.76], [-8.79, 5.03, 12.76], [-0.01, 6.46, 13.67], [-2.53, 6.58, 13.67], [-5.02, 9.19, 14.14], [-2.51, 9.06, 14.14], [-3.81, 7.64, 15.05], [-1.29, 5.4, 15.05], [-3.18, 5.86, 15.99], [-0.66, 7.18, 15.99], [-5.7, 4.57, 16.81], [-3.18, 8.47, 16.81], [-1.29, 8.0, 17.74], [-8.84, 5.03, 17.74], [-2.51, 6.46, 18.65], [-5.02, 6.58, 18.65], [-7.57, 3.97, 19.12], [-5.05, 3.85, 19.12], [-3.75, 7.64, 20.04], [-1.23, 5.4, 20.04], [-4.43, 5.9, 21.03], [-1.87, 7.16, 20.96], [-6.9, 4.54, 21.77], [-4.34, 8.43, 21.79], [-1.24, 7.99, 22.71], [-8.72, 5.04, 22.7], [0.02, 6.56, 23.62], [-2.49, 6.52, 23.64], [-4.97, 9.24, 24.03], [-2.47, 9.05, 24.23], [-3.78, 7.78, 25.18], [-1.22, 5.4, 25.0], [-2.52, 6.55, 26.24], [0.35, 6.2, 26.13], [-5.5, 9.62, 6.79], [2.06, 3.42, 6.79], [-6.38, 8.16, 7.8], [1.17, 4.88, 7.8], [-7.59, 6.41, 8.61], [-0.03, 1.41, 8.61], [2.56, 3.92, 9.22], [-5.0, 9.11, 9.22], [1.27, 2.38, 10.06], [-6.28, 5.45, 10.06], [0.63, 0.66, 11.0], [-6.92, 7.16, 11.0], [3.17, 4.57, 11.81], [0.65, 3.25, 11.81], [-6.27, 8.0, 12.76], [1.29, 5.03, 12.76], [-5.05, 6.46, 13.67], [-7.57, 6.58, 13.67], [0.01, 3.97, 14.14], [2.53, 3.85, 14.14], [1.23, 2.42, 15.05], [-6.33, 5.4, 15.05], [-8.22, 5.86, 15.99], [-5.7, 7.18, 15.99], [4.37, 4.57, 16.81], [1.86, 3.25, 16.81], [-6.33, 8.0, 17.74], [1.23, 5.03, 17.74], [-7.54, 6.46, 18.65], [0.01, 1.36, 18.65], [2.51, 3.97, 19.12], [-5.05, 9.06, 19.12], [1.29, 2.42, 20.04], [-6.27, 5.4, 20.04], [0.66, 0.64, 20.96], [-6.89, 7.18, 20.97], [3.18, 4.56, 21.82], [0.65, 3.29, 21.78], [-6.22, 7.96, 22.75], [1.32, 5.06, 22.73], [-5.02, 6.57, 23.99], [-7.52, 6.53, 23.56], [0.06, 3.99, 24.09], [2.61, 3.83, 24.18], [1.29, 2.38, 24.9], [-6.13, 5.2, 25.35], [-7.69, 6.33, 26.16], [-5.14, 6.35, 26.84], [-0.46, 4.41, 6.79], [-2.98, 3.42, 6.79], [-1.35, 2.94, 7.8], [-3.86, 4.88, 7.8], [2.49, 6.41, 8.61], [-0.03, 6.62, 8.61], [-2.48, 3.92, 9.22], [0.04, 3.9, 9.22], [-3.77, 2.38, 10.06], [3.79, 5.45, 10.06], [0.63, 5.87, 11.0], [-1.88, 1.95, 11.0], [-1.86, 4.57, 11.81], [-4.38, 3.25, 11.81], [-1.23, 2.79, 12.76], [-3.75, 5.03, 12.76], [-0.01, 1.24, 13.67], [-2.53, 1.36, 13.67], [-5.02, 3.97, 14.14], [-2.51, 3.85, 14.14], [-3.81, 2.42, 15.05], [3.75, 5.4, 15.05], [1.86, 5.86, 15.99], [-0.66, 1.96, 15.99], [-0.66, 4.57, 16.81], [-3.18, 3.25, 16.81], [-1.29, 2.79, 17.74], [-3.81, 5.03, 17.74], [2.53, 6.46, 18.65], [0.01, 6.58, 18.65], [-2.53, 3.97, 19.12], [-0.01, 3.85, 19.12], [-3.75, 2.42, 20.04], [3.81, 5.4, 20.04], [0.66, 5.86, 20.99], [-1.88, 1.92, 21.03], [-1.88, 4.56, 21.76], [-4.36, 3.28, 21.75], [-1.22, 2.81, 22.72], [-3.73, 5.08, 22.74], [0.02, 1.29, 23.56], [-2.5, 1.31, 23.89], [-5.04, 4.01, 23.99], [-2.48, 3.87, 24.08], [-3.86, 2.6, 25.03], [3.87, 5.39, 24.98], [3.29, 5.07, 26.88], [-0.26, 1.78, 26.1], [1.1, 5.09, 37.9], [-4.57, 3.13, 36.76], [-0.16, 3.79, 34.78], [-0.79, 7.05, 33.69], [1.1, 5.1, 31.45], [-4.52, 3.15, 30.62], [-0.28, 3.51, 27.91], [-0.89, 7.38, 27.63], [-5.2, 6.39, 37.9], [4.25, 4.43, 36.76], [-6.45, 5.09, 34.78], [2.99, 3.14, 33.69], [-5.18, 6.43, 31.62], [4.22, 4.44, 30.55], [-6.37, 5.19, 28.68], [-6.82, 8.16, 27.36], [-1.42, 2.48, 37.9], [-2.05, 5.74, 36.76], [2.36, 6.4, 34.78], [-3.3, 4.44, 33.69], [-1.42, 2.44, 31.43], [-1.98, 5.69, 30.51], [2.2, 6.37, 28.27], [-3.44, 4.73, 27.46], [-2.68, 9.0, 37.9], [1.73, 1.83, 36.76], [-3.94, 7.7, 34.78], [0.47, 0.53, 33.69], [-2.67, 9.03, 31.54], [1.68, 1.92, 30.45], [-3.93, 7.67, 28.57], [-9.37, 5.44, 27.5]], "largest_force_eV_per_A": 0.057}, "notes_on_the_results": {"warnings": ["The joined cell has rearranged, moving an atom of O in HfO₂ by 1.9 Å, and another search could end elsewhere.", "The crystals have begun to react or mix, and the values include that. These atoms have lost at least half of their shortest bonds to their own crystal, and are bonded to the other: 1 O of HfO₂ (from Hf to Tb)."]}, "run_times": ["structure search with the learned potential PET-MAD and D3 (176 atoms): 378 s on 16 vCPUs (Intel Xeon).", "r²SCAN+rVV10 potentials and edges of a bulk crystal in our DFT code (24 atoms): 12 s on 16 vCPUs (Intel Xeon).", "HSE06 band edges of a bulk crystal in our DFT code (24 atoms): 25 s on 60 vCPUs (AMD EPYC).", "r²SCAN+rVV10 relaxation of a slab in our DFT code, 3 runs (32 to 176 atoms): 37 to 1,169 s each on 16 vCPUs (Intel Xeon).", "r²SCAN+rVV10 single point of a slab in our DFT code (176 atoms): 382 s on 60 vCPUs (Intel Xeon).", "r²SCAN+rVV10 single point of a slab in our DFT code, 2 runs (32 to 144 atoms): 101 to 533 s each on 16 vCPUs (Intel Xeon)."]}